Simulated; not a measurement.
{"material": "Pbcn CaNb₂O₆(100) on Fd-3m ZnGa₂O₄(111)", "family": "junctions of semiconductors and insulators", "design": {"substrate": "ZnGa2O4", "film": "CaNb2O6", "fit": 1}, "method": "One abrupt interface between two stoichiometric slabs in vacuum, at 0 K, with the film strained to the substrate. Indices are on the axes of each space group's standard setting. Each crystal was relaxed beforehand in r²SCAN+rVV10 in VASP. The learned potential PET-MAD ranked its faces and endings, and with D3 chose the arrangement, and but for magnetic metals and some other magnets set the film's thinning and inner displacements and each slab's far face, which DFT holds as they are. r²SCAN+rVV10 in our DFT code (PAW, 480 eV, dipole correction) relaxed up to 6 Å on each side of the interface, and the same atoms of each slab alone, for up to three pairs of endings. The values are those of the pair with the highest work of separation less the cost of its two cuts, which is the potential's less what the bare slabs gain in DFT. Band edges are those of the unstrained bulk crystals in HSE06, plus any spin–orbit shift from r²SCAN in VASP, lined up by the atoms' potentials in each slab's middle, and followed to the interface along any field there.", "check_against_measurements": {"summary": "The valence offsets were compared with published measurements on 103 pairs, whatever face was measured, and the conduction offsets on 40, many of them derived from measured gaps. They were 0.91 and 0.93 eV off (root mean square). Half of the valence offsets were within 0.38 eV, but 19 missed by over 1 eV, and the worst by 3.9 eV. Sorted afterwards, those with a face that is said to be made neutral by a partly filled plane, or with a warning of a field, did no better than predicting no change, and those with a gap of over 6 eV were about 1.2 eV off. The work and the dipole are unchecked. About a fifth of the library was added after this comparison: most of its magnets, ordered alloys and semimetals, every crystal of over 24 atoms, and those with Pr, Nd or a noble gas.", "properties": {"valence offset": {"bar": "missed, with a mean error in a change of 0.92 eV, against a bar of 0.35 and 1.76 for predicting no change", "least_change_taken_as_resolved": "0.95 eV"}, "conduction offset": {"bar": "missed, with a mean error in a change of 0.70 eV, against a bar of 0.35 and 1.42 for predicting no change", "least_change_taken_as_resolved": "0.95 eV"}}}, "known_limit": "Our DFT code often warns that a k-mesh, which is shifted off Γ, lacks the crystal's symmetry. For 107 bulk crystals with that warning, the HSE06 gaps were within 0.1 eV of VASP's. Its effect on the slabs is untested.", "warnings": ["Only those faces of CaNb₂O₆ that have small cells were tried, so it may have one of lower energy.", "Nothing tests how far the two crystals would react in time, or whether this interface could be grown. Other faces, endings or oxygen contents can give very different values."], "caution": "Some of these results are doubtful; see the notes after them.", "substrate": {"formula": "ZnGa2O4", "space_group": "Fd-3m", "lattice_lengths_A": [8.322, 8.322, 8.322], "face": "(111)", "cells_in_the_ending": 2, "outer_planes_before_relaxing": "Ga, Zn₂ at 0.6 Å, O₈ at 1.3 Å, Ga₆ at 2.4 Å", "on_the_relaxed_bare_face": "each element's outermost atom lies at a depth of 0.0 Å for Ga, 0.7 Å for Zn and 0.8 Å for O", "hse06_gap_eV": 4.42, "r2scan_rvv10_gap_without_spin_orbit_coupling_eV": 3.2, "spin_orbit_coupling_included": true, "bare_ionisation_energy_eV": 6.49, "bare_electron_affinity_eV": 2.07}, "film": {"formula": "CaNb2O6", "space_group": "Pbcn", "lattice_lengths_A": [14.981, 5.737, 5.206], "face": "(100)", "cells_in_the_ending": 1, "outer_planes_before_relaxing": "Ca, O₄ at 1.4 Å, Nb₂ at 2.5 Å (the cut goes through a plane of Ca₂, and leaves it partly filled, with Ca)", "on_the_relaxed_bare_face": "each element's outermost atom lies at a depth of 0.0 Å for Ca, 0.7 Å for O and 1.9 Å for Nb", "note": "The lattice lengths are the unstrained crystal's, and the bare levels the strained film's.", "hse06_gap_eV": 5.28, "r2scan_rvv10_gap_without_spin_orbit_coupling_eV": 4.18, "spin_orbit_coupling_included": true, "bare_ionisation_energy_eV": 4.67, "bare_electron_affinity_eV": -0.61}, "fit": "2 cells of CaNb₂O₆(100) on 2 of ZnGa₂O₄(111), with [010] along [1-10], in 60.0 Å² and 220 atoms; the film is strained by +2.6% and −2.1% in the plane and +0.2% along its normal", "values": {"valence_offset_eV": -1.25, "conduction_offset_eV": -0.39, "work_of_separation_J_per_m2": 2.57, "shortest_distance_across_A": 2.03, "interface_dipole_eV": -3.07, "alignment": "staggered (type II), with the lower conduction edge in CaNb₂O₆ and the higher valence edge in ZnGa₂O₄"}, "standard_errors": {}, "definitions": {"valence_offset_eV": "The film's valence edge less the substrate's.", "conduction_offset_eV": "The film's conduction edge less the substrate's.", "work_of_separation_J_per_m2": "The energy to part the interface into two relaxed slabs, with the film still strained.", "shortest_distance_across_A": "The shortest distance between an atom of the substrate and one of the film.", "interface_dipole_eV": "How far joining raises the film's levels against the substrate's, from where a common vacuum level puts them."}, "search": ["the learned potential PET-MAD, with D3's dispersion, relaxed 32 placings, and has a work of separation of 2.57 J/m² for this one", "ZnGa₂O₄(111) is made neutral by a partly filled outer plane, and ends, before relaxing and in 2 cells of its face, in Ga, Zn₂ at 0.6 Å, O₈ at 1.3 Å, Ga₆ at 2.4 Å", "CaNb₂O₆ ends, before relaxing and in one cell of its face, in Ca, O₄ at 1.4 Å, Nb₂ at 2.5 Å (the cut goes through a plane of Ca₂, and leaves it partly filled, with Ca)"], "other_endings": [], "bonding": "shortest distance across 2.03 Å (O–Zn, the film's atom first); contacts within 1.17 times their covalent radii and 0.7 Å of both atoms' shortest: O–Zn 1.7 per nm² at 2.03 Å, O–Ga 3.3 per nm² at 2.05–2.08 Å, Ca–O 6.7 per nm² at 2.11–2.33 Å", "structure": {"cell_A": [[-2.942, 5.096, 0.0], [-8.827, -5.096, 0.0], [0.0, 0.0, 56.0]], "symbols": "Ga Zn Zn O O O O O O O O Ga Ga Ga Ga Ga Ga O O O O O O O O Zn Zn Ga Ga Zn Zn O O O O O O O O Ga Ga Ga Ga Ga Ga O O O O O O O O Zn Zn Ga Ga Zn Zn O O O O O O O O Ga Ga Ga Ga Ga Ga O O O O O O O O Zn Zn Ga Ga Zn Zn O O O O O O O O Ga Ga Ga Ga Ga Ga O O O O O O O O Zn Zn Ga Ca O O O O Nb Nb O O O O Nb Nb O O O O Ca Ca O O O O Nb Nb O O O O Nb Nb O O O O Ca Ca O O O O Nb Nb O O O O Nb Nb O O O O Ca Ca O O O O Nb Nb O O O O Nb Nb O O O O Ca Ca O O O O Nb Nb O O O O Nb Nb O O O O Ca Ca O O O O Nb Nb O O O O Nb Nb O O O O Ca", "substrate_atoms": 112, "positions_from_the_learned_potential_A": [[-5.89, 3.39, 7.39], [-8.92, 1.65, 8.09], [-2.86, 1.74, 8.13], [-7.44, -2.47, 8.41], [-7.25, 2.6, 8.26], [-8.8, -0.12, 8.41], [-4.54, 2.58, 8.25], [-10.18, -2.48, 8.46], [-2.98, -0.13, 8.24], [-0.04, -0.02, 8.55], [-5.85, 0.02, 8.56], [-4.49, -0.83, 9.59], [-4.32, 4.3, 9.62], [-5.91, 1.62, 9.59], [-10.25, -0.83, 9.4], [-7.38, -0.87, 9.39], [-8.79, -3.37, 9.4], [-2.94, -1.69, 10.44], [-8.81, -1.69, 10.54], [-7.22, 0.8, 10.72], [-10.45, 0.76, 10.68], [-5.86, -1.56, 10.72], [-1.37, 0.77, 10.72], [-4.5, 0.8, 10.7], [-2.96, 3.53, 10.72], [-5.93, -3.42, 11.35], [-2.9, 1.72, 11.38], [-8.79, -5.08, 11.92], [-5.92, -0.02, 11.95], [-5.88, 3.4, 12.53], [-8.84, -1.7, 12.47], [-4.55, -0.77, 13.2], [-1.34, -0.77, 13.2], [-5.88, 1.54, 13.2], [-10.43, -0.77, 13.2], [-7.22, -0.77, 13.2], [-8.83, -3.55, 13.2], [-8.83, 1.7, 13.31], [-2.94, 1.7, 13.31], [-1.47, 0.85, 14.35], [-7.36, -4.25, 14.35], [-2.94, 3.4, 14.35], [-7.36, 0.85, 14.35], [-4.41, 0.85, 14.35], [-5.88, -1.7, 14.35], [-8.83, -5.1, 15.38], [-5.88, 0.0, 15.38], [-4.28, 2.47, 15.49], [-4.55, -2.63, 15.49], [-2.94, 0.16, 15.49], [-7.22, -2.63, 15.49], [-1.61, 2.47, 15.49], [-8.83, 0.16, 15.49], [-5.88, 3.4, 16.15], [-8.83, -1.7, 16.15], [-5.88, -3.4, 16.75], [-2.94, 1.7, 16.75], [-8.83, -5.1, 17.35], [-5.88, 0.0, 17.35], [-1.61, 0.93, 18.01], [-7.22, -4.17, 18.01], [-2.94, 3.24, 18.01], [-7.49, 0.93, 18.01], [-4.28, 0.93, 18.01], [-5.88, -1.85, 18.01], [-5.88, 3.4, 18.11], [-8.83, -1.7, 18.11], [-7.36, -2.55, 19.15], [-4.41, -2.55, 19.15], [-8.83, 0.0, 19.15], [-4.41, 2.55, 19.15], [-1.47, 2.55, 19.15], [-2.94, -0.0, 19.15], [-5.88, -3.4, 20.19], [-2.94, 1.7, 20.19], [-10.16, -0.93, 20.3], [-1.61, -0.93, 20.3], [-8.83, -3.24, 20.3], [-4.28, -0.93, 20.3], [-7.49, -0.93, 20.3], [-5.88, 1.85, 20.3], [-8.82, -5.09, 20.95], [-5.9, -0.0, 20.98], [-2.95, -1.7, 21.56], [-8.81, -1.7, 21.56], [-5.91, -3.41, 22.16], [-2.93, 1.72, 22.14], [-7.47, -2.43, 22.78], [-4.31, -2.48, 22.83], [-8.79, -0.15, 22.77], [-4.56, 2.61, 22.8], [-10.16, -2.48, 22.77], [-2.97, -0.14, 22.8], [-11.76, -0.0, 22.91], [-5.89, 0.0, 22.99], [-4.42, -0.84, 23.96], [-4.38, 4.26, 23.93], [-5.9, 1.7, 23.97], [-10.27, -0.86, 23.93], [-7.4, -0.86, 24.01], [-8.81, -3.37, 23.97], [-2.96, -1.68, 24.9], [-8.85, -1.69, 24.95], [-7.16, 0.76, 25.25], [-10.27, 0.85, 24.89], [-5.87, -1.52, 25.21], [-1.32, 0.74, 25.09], [-4.59, 0.8, 25.25], [-2.97, 3.49, 25.06], [-8.79, 1.71, 25.71], [-2.88, 1.67, 25.52], [-5.92, -0.11, 26.49], [-2.96, 4.02, 48.61], [-2.67, 2.0, 47.86], [-5.46, 1.8, 47.7], [-8.84, -3.94, 47.61], [-1.8, -0.68, 47.51], [-1.65, 1.19, 46.66], [-5.7, 3.1, 46.51], [-2.94, 0.08, 45.43], [-11.68, -0.05, 45.37], [-10.21, -2.6, 45.23], [-4.38, 2.6, 45.18], [-4.2, 0.5, 44.03], [-3.1, 3.68, 44.02], [-3.27, 1.85, 43.04], [-10.29, -1.29, 43.04], [-4.03, -0.86, 42.87], [-1.25, -0.6, 42.87], [-1.52, 1.44, 41.54], [-5.36, 2.99, 41.54], [-8.73, -4.91, 40.21], [-2.68, -0.07, 40.21], [-3.6, 2.58, 40.05], [-5.41, 0.62, 40.05], [-2.67, 3.93, 39.06], [-3.77, 0.75, 39.07], [-5.49, 1.97, 37.9], [-2.47, 1.84, 37.9], [-3.95, 4.39, 37.68], [-4.02, -0.57, 37.67], [-5.25, 3.3, 36.51], [-1.2, 1.38, 36.51], [-3.94, -1.92, 35.52], [-2.13, 0.03, 35.52], [-4.15, 2.47, 35.37], [-10.2, -2.36, 35.36], [-3.88, 0.44, 34.04], [-2.99, 3.99, 34.03], [-2.72, 1.95, 32.7], [-5.5, 1.69, 32.71], [-8.82, -3.84, 32.54], [-1.8, -0.7, 32.54], [-1.61, 1.13, 31.56], [-5.71, 3.05, 31.58], [-2.91, 0.02, 30.34], [-11.68, -0.12, 30.49], [-10.18, -2.64, 30.2], [-4.41, 2.48, 30.2], [-4.21, 0.57, 29.05], [-2.99, 3.58, 29.18], [-3.27, 1.84, 28.01], [-10.26, -1.13, 28.17], [-4.41, -0.71, 27.72], [-1.18, -0.63, 28.11], [-5.53, 3.25, 26.98], [-7.38, 1.47, 48.61], [-7.08, -0.55, 47.86], [-9.87, -0.75, 47.7], [-4.42, -1.39, 47.61], [-6.22, -3.23, 47.51], [-6.06, -1.36, 46.66], [-10.11, 0.55, 46.51], [-7.36, -2.47, 45.43], [-7.26, 2.49, 45.37], [-5.79, -0.06, 45.23], [-8.79, 0.05, 45.18], [-8.62, -2.05, 44.03], [-7.51, 1.13, 44.02], [-7.68, -0.7, 43.04], [-5.87, 1.26, 43.04], [-8.45, -3.4, 42.87], [-5.66, -3.15, 42.87], [-5.93, -1.11, 41.54], [-9.77, 0.44, 41.54], [-4.31, -2.36, 40.21], [-7.1, -2.62, 40.21], [-8.02, 0.03, 40.05], [-9.83, -1.93, 40.05], [-7.08, 1.39, 39.06], [-8.19, -1.8, 39.07], [-9.91, -0.57, 37.9], [-6.89, -0.7, 37.9], [-8.36, 1.84, 37.68], [-8.43, -3.12, 37.67], [-9.66, 0.75, 36.51], [-5.61, -1.16, 36.51], [-8.35, -4.47, 35.52], [-6.54, -2.52, 35.52], [-8.57, -0.08, 35.37], [-5.79, 0.19, 35.36], [-8.29, -2.11, 34.04], [-7.41, 1.44, 34.03], [-7.13, -0.6, 32.7], [-9.92, -0.86, 32.71], [-4.4, -1.29, 32.54], [-6.21, -3.25, 32.54], [-6.06, -1.39, 31.52], [-10.08, 0.51, 31.58], [-7.31, -2.47, 30.38], [-7.26, 2.55, 30.29], [-5.8, 0.02, 30.21], [-8.78, 0.06, 30.17], [-8.56, -1.92, 28.91], [-7.61, 1.15, 28.98], [-7.41, -0.69, 27.98], [-5.93, 1.33, 27.95], [-8.49, -3.31, 27.9], [-5.71, -3.29, 27.72], [-11.42, 0.07, 26.56]], "relaxed_positions_A": [[-5.89, 3.39, 7.39], [-8.92, 1.65, 8.09], [-2.86, 1.74, 8.13], [-7.44, -2.47, 8.41], [-7.25, 2.6, 8.26], [-8.8, -0.12, 8.41], [-4.54, 2.58, 8.25], [-10.18, -2.48, 8.46], [-2.98, -0.13, 8.24], [-0.04, -0.02, 8.55], [-5.85, 0.02, 8.56], [-4.49, -0.83, 9.59], [-4.32, 4.3, 9.62], [-5.91, 1.62, 9.59], [-10.25, -0.83, 9.4], [-7.38, -0.87, 9.39], [-8.79, -3.37, 9.4], [-2.94, -1.69, 10.44], [-8.81, -1.69, 10.54], [-7.22, 0.8, 10.72], [-10.45, 0.76, 10.68], [-5.86, -1.56, 10.72], [-1.37, 0.77, 10.72], [-4.5, 0.8, 10.7], [-2.96, 3.53, 10.72], [-5.93, -3.42, 11.35], [-2.9, 1.72, 11.38], [-8.79, -5.08, 11.92], [-5.92, -0.02, 11.95], [-5.88, 3.4, 12.53], [-8.84, -1.7, 12.47], [-4.55, -0.77, 13.2], [-1.34, -0.77, 13.2], [-5.88, 1.54, 13.2], [-10.43, -0.77, 13.2], [-7.22, -0.77, 13.2], [-8.83, -3.55, 13.2], [-8.83, 1.7, 13.31], [-2.94, 1.7, 13.31], [-1.47, 0.85, 14.35], [-7.36, -4.25, 14.35], [-2.94, 3.4, 14.35], [-7.36, 0.85, 14.35], [-4.41, 0.85, 14.35], [-5.88, -1.7, 14.35], [-8.83, -5.1, 15.38], [-5.88, 0.0, 15.38], [-4.28, 2.47, 15.49], [-4.55, -2.63, 15.49], [-2.94, 0.16, 15.49], [-7.22, -2.63, 15.49], [-1.61, 2.47, 15.49], [-8.83, 0.16, 15.49], [-5.88, 3.4, 16.15], [-8.83, -1.7, 16.15], [-5.88, -3.4, 16.75], [-2.94, 1.7, 16.75], [-8.83, -5.1, 17.35], [-5.88, 0.0, 17.35], [-1.61, 0.93, 18.01], [-7.22, -4.17, 18.01], [-2.94, 3.24, 18.01], [-7.49, 0.93, 18.01], [-4.28, 0.93, 18.01], [-5.88, -1.85, 18.01], [-5.88, 3.4, 18.11], [-8.83, -1.7, 18.11], [-7.36, -2.55, 19.15], [-4.41, -2.55, 19.15], [-8.83, 0.0, 19.15], [-4.41, 2.55, 19.15], [-1.47, 2.55, 19.15], [-2.94, 0.0, 19.15], [-5.88, -3.4, 20.19], [-2.94, 1.7, 20.19], [-10.16, -0.93, 20.3], [-1.61, -0.93, 20.3], [-8.83, -3.24, 20.3], [-4.28, -0.93, 20.3], [-7.49, -0.93, 20.3], [-5.88, 1.85, 20.3], [-8.82, -5.09, 20.95], [-5.89, -0.0, 20.97], [-2.95, -1.7, 21.55], [-8.82, -1.7, 21.55], [-5.91, -3.41, 22.15], [-2.94, 1.72, 22.14], [-7.47, -2.44, 22.79], [-4.31, -2.48, 22.83], [-8.79, -0.15, 22.77], [-4.57, 2.61, 22.8], [-10.16, -2.48, 22.78], [-2.97, -0.14, 22.8], [-11.76, -0.01, 22.91], [-5.9, 0.0, 22.99], [-4.43, -0.84, 23.95], [-4.39, 4.26, 23.92], [-5.91, 1.7, 23.96], [-10.27, -0.86, 23.93], [-7.41, -0.86, 24.01], [-8.81, -3.37, 23.97], [-2.98, -1.67, 24.89], [-8.85, -1.7, 24.95], [-7.17, 0.76, 25.25], [-10.27, 0.85, 24.9], [-5.87, -1.52, 25.21], [-1.32, 0.74, 25.08], [-4.6, 0.82, 25.26], [-2.99, 3.49, 25.07], [-8.79, 1.71, 25.71], [-2.87, 1.67, 25.52], [-5.91, -0.11, 26.49], [-2.95, 4.02, 48.62], [-2.66, 2.0, 47.87], [-5.45, 1.8, 47.71], [-8.83, -3.94, 47.62], [-1.79, -0.68, 47.52], [-1.64, 1.18, 46.67], [-5.69, 3.1, 46.52], [-2.93, 0.08, 45.44], [-11.67, -0.05, 45.38], [-10.2, -2.61, 45.24], [-4.37, 2.6, 45.19], [-4.2, 0.49, 44.04], [-3.09, 3.68, 44.03], [-3.26, 1.85, 43.05], [-10.28, -1.29, 43.05], [-4.03, -0.86, 42.88], [-1.24, -0.6, 42.88], [-1.51, 1.44, 41.55], [-5.35, 2.99, 41.55], [-8.72, -4.91, 40.23], [-2.67, -0.08, 40.22], [-3.59, 2.58, 40.06], [-5.4, 0.62, 40.06], [-2.66, 3.93, 39.07], [-3.77, 0.75, 39.08], [-5.48, 1.97, 37.91], [-2.46, 1.84, 37.91], [-3.94, 4.39, 37.69], [-4.01, -0.57, 37.68], [-5.24, 3.3, 36.52], [-1.19, 1.38, 36.52], [-3.93, -1.92, 35.53], [-2.12, 0.03, 35.53], [-4.14, 2.47, 35.38], [-10.19, -2.36, 35.37], [-3.87, 0.44, 34.05], [-2.98, 3.99, 34.04], [-2.71, 1.95, 32.72], [-5.49, 1.69, 32.72], [-8.81, -3.84, 32.55], [-1.79, -0.7, 32.55], [-1.6, 1.13, 31.57], [-5.69, 3.04, 31.58], [-2.89, 0.01, 30.35], [-11.67, -0.13, 30.51], [-10.17, -2.64, 30.21], [-4.39, 2.47, 30.21], [-4.19, 0.54, 29.05], [-2.98, 3.57, 29.18], [-3.27, 1.85, 28.01], [-10.25, -1.13, 28.17], [-4.36, -0.73, 27.72], [-1.18, -0.62, 28.13], [-5.44, 3.2, 26.94], [-7.37, 1.47, 48.62], [-7.07, -0.55, 47.87], [-9.86, -0.75, 47.71], [-4.41, -1.4, 47.62], [-6.21, -3.23, 47.52], [-6.05, -1.36, 46.67], [-10.1, 0.55, 46.52], [-7.35, -2.47, 45.44], [-7.25, 2.49, 45.38], [-5.78, -0.06, 45.24], [-8.78, 0.05, 45.19], [-8.61, -2.05, 44.04], [-7.5, 1.13, 44.03], [-7.67, -0.7, 43.05], [-5.87, 1.26, 43.05], [-8.44, -3.4, 42.88], [-5.65, -3.15, 42.88], [-5.92, -1.11, 41.55], [-9.76, 0.44, 41.55], [-4.3, -2.36, 40.23], [-7.09, -2.62, 40.22], [-8.01, 0.03, 40.06], [-9.82, -1.93, 40.06], [-7.08, 1.38, 39.07], [-8.18, -1.8, 39.08], [-9.9, -0.58, 37.91], [-6.88, -0.71, 37.91], [-8.35, 1.84, 37.69], [-8.42, -3.12, 37.68], [-9.65, 0.75, 36.52], [-5.6, -1.17, 36.52], [-8.34, -4.47, 35.53], [-6.53, -2.52, 35.53], [-8.56, -0.08, 35.38], [-5.78, 0.19, 35.37], [-8.29, -2.11, 34.05], [-7.4, 1.44, 34.04], [-7.12, -0.6, 32.72], [-9.91, -0.86, 32.72], [-4.4, -1.29, 32.55], [-6.2, -3.25, 32.55], [-6.06, -1.39, 31.53], [-10.07, 0.5, 31.58], [-7.3, -2.47, 30.39], [-7.25, 2.55, 30.31], [-5.77, 0.01, 30.22], [-8.77, 0.07, 30.17], [-8.55, -1.93, 28.92], [-7.6, 1.16, 28.99], [-7.39, -0.69, 28.0], [-5.91, 1.31, 27.96], [-8.48, -3.32, 27.93], [-5.7, -3.29, 27.73], [-11.42, 0.08, 26.56]], "largest_force_eV_per_A": 0.015}, "notes_on_the_results": {"warnings": ["Alone, the slab of ZnGa₂O₄ carries a field, by which its bare levels were moved 0.12 eV.", "Alone, the slab of ZnGa₂O₄ has states deep in its gap, as a face that isn't fully reconstructed does. Its bare levels, the dipole and the work may therefore be far from a real surface's, and so may the line-up where the crystals hardly bond.", "CaNb₂O₆'s bare levels, and so the dipole, are those of its partly filled plane, and may be far from a real surface's. So may the line-up, where the crystals hardly bond.", "The joined cell has rearranged, moving an atom of Ca in CaNb₂O₆ by 1.7 Å, and another search could end elsewhere."]}, "run_times": ["structure search with the learned potential PET-MAD and D3 (220 atoms): 815 s on 16 vCPUs (AMD EPYC).", "r²SCAN+rVV10 potentials and edges of a bulk crystal in our DFT code, 2 runs (14 to 36 atoms): 4 to 12 s each on 16 vCPUs (AMD EPYC).", "HSE06 band edges of a bulk crystal in our DFT code (14 atoms): 18 s on 16 vCPUs (Intel Xeon).", "HSE06 band edges of a bulk crystal in our DFT code (36 atoms): 21 s on 60 vCPUs (AMD EPYC).", "r²SCAN+rVV10 relaxation of a slab in our DFT code, 3 runs (108 to 220 atoms): 135 to 1,018 s each on 16 vCPUs (Intel Xeon).", "r²SCAN+rVV10 single point of a slab in our DFT code, 3 runs (108 to 220 atoms): 74 to 216 s each on 16 vCPUs (AMD EPYC, Intel Xeon)."]}